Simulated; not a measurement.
{"formula": "Mg6HfO8", "space_group": "Fm-3m", "property": "phonon spectrum", "method": {"name": "harmonic phonons by finite displacements in r²SCAN", "program": "The DFT code for the forces and phonopy 4.13 for the interpolation, with our own scripts for the force constants and sums", "known_error": "In our tests of r²SCAN on insulators without moments, the highest optical frequency at Γ, without any longitudinal shift, was typically 1.3% from the measured one (91 crystals) and the entropy at 298 K 1.2% (62), with nine in ten within about 6 and 4%, but one soft polar mode was 30% too low."}, "notes": ["The force constants are from frozen waves at 6 distinct wavevectors, on a superlattice that is at least 17 Å across.", "The LO–TO splitting is from Born charges and ε∞ found by perturbation theory with r²SCAN.", "The sums over the modes are given whether or not the crystal survives to each temperature, and leave out anharmonicity and thermal expansion.", "An instability between the calculated wavevectors could be missed, as could a weak one to a uniform strain.", "The Debye temperature is that of a Debye spectrum with the same mean frequency, and can lie far from the usual one, which rests on the sound waves.", "The dispersion's lines are in the reciprocal axes of the conventional cell, and run from Γ up to the wave that doubles the primitive cell. A point with * is interpolated, which is least sure for the lowest branches, and can make a real mode imaginary. At ζ = 0 the longitudinal modes have their shift for that direction.", "The values leave out spin–orbit coupling.", "The remaining notes are on the crystal's structure and ground state.", "The gap in r²SCAN is typically 20 to 30% too narrow, by our tests."], "values": {"has_imaginary_modes": false, "highest_frequency_cm-1": 703, "optical_frequencies_at_gamma_cm-1": [154, 154, 154, 163, 163, 163, 251, 251, 288, 288, 288, 316, 316, 316, 332, 332, 332, 342, 342, 342, 348, 348, 348, 363, 363, 363, 418, 418, 418, 493, 493, 493, 527, 537, 537, 537, 551, 551, 575, 575, 575, 698], "frequencies_at_zone_boundary_cm-1": {"L": [96, 96, 157, 166, 169, 169, 186, 186, 249, 273, 273, 301, 301, 312, 318, 326, 326, 331, 331, 344, 349, 356, 356, 357, 357, 376, 378, 378, 396, 401, 401, 423, 476, 501, 501, 507, 507, 521, 521, 535, 588, 588, 599, 684, 703], "X": [122, 122, 159, 172, 172, 175, 225, 225, 227, 281, 295, 295, 295, 307, 307, 309, 310, 344, 344, 344, 364, 364, 365, 365, 371, 371, 371, 384, 406, 406, 410, 419, 469, 469, 502, 502, 506, 512, 553, 559, 576, 576, 586, 661, 702]}, "dispersion_cm-1": {"(ζ, 0, 0)": {"ζ = 0": [0, 0, 0, 154, 154, 157, 163, 163, 163, 251, 251, 288, 288, 288, 316, 316, 316, 332, 332, 332, 342, 342, 348, 348, 348, 363, 363, 363, 416, 418, 418, 492, 493, 493, 527, 534, 537, 537, 537, 551, 551, 575, 575, 698, 698], "ζ = 1/2": [88, 88, 119, 164, 164, 170, 186, 186, 197, 237, 271, 301, 306, 306, 320, 320, 326, 326, 328, 341, 344, 344, 358, 358, 367, 369, 379, 379, 407, 407, 416, 461, 474, 474, 497, 514, 522, 522, 552, 561, 573, 579, 579, 681, 701], "ζ = 1": [122, 122, 159, 172, 172, 175, 225, 225, 227, 281, 295, 295, 295, 307, 307, 309, 310, 344, 344, 344, 364, 364, 365, 365, 371, 371, 371, 384, 406, 406, 410, 419, 469, 469, 502, 502, 506, 512, 553, 559, 576, 576, 586, 661, 702]}, "(ζ, ζ, 0)": {"ζ = 0": [0, 0, 0, 154, 154, 157, 163, 163, 163, 251, 251, 288, 288, 288, 316, 316, 316, 332, 332, 332, 342, 342, 348, 348, 348, 363, 363, 363, 416, 418, 418, 492, 493, 493, 527, 534, 537, 537, 537, 551, 551, 575, 575, 698, 698], "ζ = 1/2": [91, 119, 141, 166, 176, 184, 185, 190, 240, 245, 273, 296, 313, 317, 322, 330, 331, 335, 336, 337, 342, 350, 351, 352, 360, 372, 384, 388, 393, 404, 409, 437, 469, 485, 495, 511, 518, 521, 534, 536, 585, 587, 595, 678, 703], "ζ = 1": [122, 122, 159, 172, 172, 175, 225, 225, 227, 281, 295, 295, 295, 307, 307, 309, 310, 344, 344, 344, 364, 364, 365, 365, 371, 371, 371, 384, 406, 406, 410, 419, 469, 469, 502, 502, 506, 512, 553, 559, 576, 576, 586, 661, 702]}, "(ζ, ζ, ζ)": {"ζ = 0": [0, 0, 0, 154, 154, 157, 163, 163, 163, 251, 251, 288, 288, 288, 316, 316, 316, 332, 332, 332, 342, 342, 348, 348, 348, 363, 363, 363, 416, 418, 418, 492, 493, 493, 527, 534, 537, 537, 537, 551, 551, 575, 575, 698, 698], "ζ = 1/4*": [66, 66, 120, 161, 161, 164, 178, 178, 187, 253, 253, 299, 306, 306, 316, 326, 326, 333, 333, 337, 337, 347, 347, 350, 356, 360, 376, 376, 406, 415, 415, 462, 487, 487, 490, 527, 527, 532, 540, 540, 578, 581, 581, 691, 703], "ζ = 1/2": [96, 96, 157, 166, 169, 169, 186, 186, 249, 273, 273, 301, 301, 312, 318, 326, 326, 331, 331, 344, 349, 356, 356, 357, 357, 376, 378, 378, 396, 401, 401, 423, 476, 501, 501, 507, 507, 521, 521, 535, 588, 588, 599, 684, 703]}}, "density_of_states": {"bin_width_cm-1": 40, "percent_of_modes": [0, 1, 3, 3, 10, 2, 5, 9, 20, 12, 5, 3, 9, 7, 7, 0, 1, 3]}, "mean_frequency_cm-1": 371, "mean_frequency_by_element_cm-1": {"Mg": 314, "Hf": 175, "O": 437}, "debye_temperature_of_the_mean_frequency_K": 711, "widest_gap_cm-1": 62, "branch_groups": [{"branches": 43, "range_cm-1": [0, 599], "kinetic_energy_percent": {"O": 52, "Mg": 41}}, {"branches": 2, "range_cm-1": [661, 703], "kinetic_energy_percent": {"O": 87, "Mg": 11}}], "zero_point_energy_meV_per_atom": 68.9, "vibrational_free_energy_meV_per_atom": {"50 K": 69, "100 K": 68, "200 K": 62, "298 K": 49, "600 K": -27, "1000 K": -183}, "vibrational_entropy_J_per_K_mol_atoms": {"50 K": 0.5, "100 K": 2.6, "200 K": 9.4, "298 K": 16.2, "600 K": 31.1, "1000 K": 43.3}, "isochoric_heat_capacity_J_per_K_mol_atoms": {"50 K": 1.3, "100 K": 5.7, "200 K": 14.4, "298 K": 19.0, "600 K": 23.2, "1000 K": 24.3}, "isochoric_specific_heat_at_298_K_J_per_g_K": 0.628, "mean_on_site_force_constant_N_per_m": {"Mg": 159, "Hf": 506, "O": 196}, "rms_displacement_along_one_axis_at_298_K_Å": {"Mg": 0.074, "Hf": 0.054, "O": 0.068}, "rms_displacement_along_one_axis_at_0_K_Å": {"Mg": 0.051, "Hf": 0.027, "O": 0.052}}, "structure": {"cell": {"a": 8.563}, "sites": [["Mg", "24d", 0, 0.25, 0.25], ["Hf", "4a", 0, 0, 0], ["O", "8c", 0.25, 0.25, 0.25], ["O", "24e", 0.2393, 0, 0]], "relaxed_in": "r²SCAN", "starting_structure": "a guess, made by putting other elements into a structure that a learned potential had relaxed, and scaling its cell"}, "ground_state": {"method": "r²SCAN", "program": "dft", "energy_above_hull_meV_per_atom": 120, "magnetic_order": "none"}, "notes_on_the_results": {"notes": ["The optical frequencies at Γ are without the shift of the longitudinal modes, which takes none above the highest.", "The zone's boundary is listed only where a wave doubles the cell. The softest mode there has 68% of its kinetic energy on Hf, 17% on Mg and 15% on O, and moves the atoms mostly across the wavevector. Hf moves furthest."]}, "run_times": {"this_property": ["r²SCAN single point, 7 runs (15 atoms, 4×4×4 k-mesh): 9 to 19 s each on 4 vCPUs (AMD EPYC), summing to 1.9 min.", "r²SCAN single point, 27 runs: from 8 s (30 atoms, 32 k-points) to 22 s (60 atoms, 16 k-points) on 16 vCPUs (AMD EPYC), summing to 6.9 min.", "r²SCAN DFPT permittivity and Born charges with their ground state (15 atoms, 4×4×4 k-mesh, further k-points of its own for the field's response): 17 s on 4 vCPUs (AMD EPYC).", "phonopy, phonon spectrum and thermal properties from given force constants (15 atoms): 4 s on 4 vCPUs (AMD EPYC).", "phonopy, phonon density of states from given force constants (15 atoms): 3 s on 4 vCPUs (AMD EPYC).", "phonopy, phonon dispersion from given force constants (15 atoms): 2 s on 4 vCPUs (AMD EPYC).", "Together these used 2.0 vCPU-hours."]}}